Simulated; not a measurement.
{"property": "nucleation of a metal on a surface: a small cluster", "metal": "Ru", "atoms": 2, "substrate": "4H-SiC(0001), with one H on each top Si atom", "series": ["Ru clusters on 4H-SiC(0001), with one H on each top Si atom, by the number of atoms", "Clusters of 2 atoms on 4H-SiC(0001), with one H on each top Si atom, by the metal", "Clusters of 2 Ru atoms, by the substrate"], "slab": "The slab was cut from the bulk crystal, with 4 bilayers and an H-capped back. The lowest bilayer and its H are held. Its cell has 120 atoms. It ends on a hexagonally stacked bilayer, which is one of this polytype's two sorts of terrace.", "method": "Plane-wave PAW DFT, with a dipole correction, a 2×2 k-mesh and 0.03 eV of Gaussian smearing, from which the energies are extrapolated to none. r²SCAN+rVV10 (cutoff 510 eV) chose the structures. PBEsol (510 eV) and rev-vdW-DF2 (510 eV) relaxed those again wherever they give a value, with no wider search. All are on r²SCAN+rVV10's lattice. HSE06+D3(BJ) (510 eV) gives single points on r²SCAN+rVV10's structures. In the DFT code each final energy had a search for lower electronic states with collinear spins, which doesn't try every magnetic order. There is no spin–orbit, zero-point or thermal term, and no vibrations were calculated. The free atom is in each method's lowest state, which needn't be the real atom's.", "search": "The learned potentials PET-MAD-S v1.6.0 and PET-OMat-S v1.0.0 (with D3) and a third one relaxed 486 random, grown and altered starts, some of them as deep as the lone adatom, and any that split or came within 4.3 Å of its periodic image was dropped. r²SCAN+rVV10 at 450 eV on a 1×1 k-mesh shifted off Γ began to relax 16 of their low structures, and went on with 1, of which 1 had the full settings. A potential also chose some of the relaxations' steps, but every structure here ends on DFT's own forces (at most 0.06 eV/Å, or 0.08 in the other relaxed methods). The lone adatom was relaxed from a structure that another search had found.", "definitions": "On the learned potentials most of this metal's clusters break bonds of this surface, so flat and heaped ones aren't compared. The energies are of the lowest structure that was met by relaxing clusters onto the surface, and include any reaction, so the binding against free atoms is only a lower bound. A positive binding is a gain.", "known_errors": "This method missed our own marks against measurements. In r²SCAN+rVV10, dimers' binding on metals had a median error of 47% (0.09 eV; always guessing the measured median gives 34%), too strong in 6 of 14, with the right sign in 10 of 11 changes over 0.1 eV. Lone atoms' binding, nearly all on metals, had a median error of 26% (0.53 eV; always guessing the measured median gives 15%), too strong in 21 of 26, with the right sign in 48 of 62 changes over 0.1 eV. Whether the flat cluster of six is the lower gave the observed wetting in 50 of 59 pairs, and wrongly said 'wets' in 9 and 'does not wet' in 0, while guessing that metals alone are wetted gets 50. No nitride, silica or passivated face was among these. A search of twice the effort from another seed, on 5 random pairs of this sort, ended over 0.1 eV lower for 3 of 10 structures and as much higher for 1 (by at most 0.6 eV, or 4% of that one's binding against free atoms).", "doubts": ["Some of these results are doubtful; see the notes after them."], "energies_eV": {"binding per atom, against lone adatoms": {"r²SCAN+rVV10": 0.56, "PBEsol": 0.51, "rev-vdW-DF2": 0.53, "HSE06+D3(BJ)": 0.55}, "energy per atom over the bulk metal": {"r²SCAN+rVV10": 2.48, "PBEsol": 2.17, "rev-vdW-DF2": 2.47}, "binding per atom, against free atoms": {"r²SCAN+rVV10": 4.19, "PBEsol": 5.6, "rev-vdW-DF2": 4.69, "HSE06+D3(BJ)": 3.85}}, "agreement_on_the_sign": {"binding per atom, against lone adatoms": "all 4 methods agree"}, "structures_in_r²SCAN+rVV10": {"surface_cell_ang": [[10.65, 0.0], [-5.33, 9.22]], "lowest": {"shape": "a line", "distances_between_neighbours_ang": [2.89], "each_atom's_nearest_in_the_slab_ang": ["H 1.61, H 1.75, H 1.76, Si 2.31, C 2.32, Si 2.36, Si 2.44", "H 1.61, H 1.75, H 1.76, Si 2.31, C 2.32, Si 2.36, Si 2.44"], "heights_over_the_clean_slab's_highest_atom_but_H_ang": [1.58, 1.58], "slab_bonds_parted": {"H–Si": 3}, "largest_move_of_a_slab_atom_but_H_ang": 0.13, "bader_charge_e": -0.56, "atoms'_Hirshfeld_moments_muB": [0.0, 0.0], "moment_of_the_cell_muB": 0.0, "highest_filled_and_lowest_empty_level_on_the_mesh_from_the_vacuum_eV": [-5.92, -4.19], "binding_within_the_cluster_lifted_off_and_frozen_eV": 1.49, "binding_of_that_frozen_cluster_to_the_slab_eV": 6.9, "distance_to_its_periodic_image_ang": 8.3, "atoms_from_its_middle_ang": ["Ru 0.00 1.45 0.00", "Ru 0.00 -1.45 0.00"], "nearest_slab_atoms_ang": ["H -0.12 1.54 1.60", "H -0.11 -1.54 1.60", "H 0.66 -3.06 0.05", "H 0.67 3.06 0.05", "H -0.80 0.00 0.60", "Si -1.67 1.54 -1.59", "Si -1.67 -1.54 -1.59", "C 0.07 -1.53 -2.32", "C 0.07 1.53 -2.32", "Si 0.96 0.00 -1.60", "Si 0.90 -3.04 -1.61", "Si 0.90 3.04 -1.61"]}}, "states_in_HSE06+D3(BJ)": {"lowest": {"moment_of_the_cell_muB": 0.0, "highest_filled_and_lowest_empty_level_on_the_mesh_from_the_vacuum_eV": [-6.36, -3.95]}, "clean slab": {"band_edges_from_the_vacuum_on_a_3x3_mesh_through_Gamma_eV": [-6.5, -3.08]}}, "lone_adatom": {"binding_against_the_free_atom_eV": {"r²SCAN+rVV10": 3.64, "PBEsol": 5.08, "rev-vdW-DF2": 4.16, "HSE06+D3(BJ)": 3.3}, "in_r²SCAN+rVV10": {"each_atom's_nearest_in_the_slab_ang": ["H 1.58, H 1.61, Si 2.30, Si 2.30, C 2.31, Si 2.48"], "heights_over_the_clean_slab's_highest_atom_but_H_ang": [1.57], "slab_bonds_parted": {"H–Si": 2}, "largest_move_of_a_slab_atom_but_H_ang": 0.13, "bader_charge_e": -0.41, "atoms'_Hirshfeld_moments_muB": [0.0], "moment_of_the_cell_muB": 0.0, "highest_filled_and_lowest_empty_level_on_the_mesh_from_the_vacuum_eV": [-6.23, -3.99]}}, "free_atom's_unpaired_electrons": {"r²SCAN+rVV10": 4.0, "PBEsol": 4.0, "rev-vdW-DF2": 4.0, "HSE06+D3(BJ)": 4.0}, "bulk_metal_cohesive_energy_eV": {"r²SCAN+rVV10": 6.67, "PBEsol": 7.77, "rev-vdW-DF2": 7.16}, "clean_slab_in_r²SCAN+rVV10": {"band_edges_from_the_vacuum_on_a_3x3_mesh_through_Gamma_eV": [-6.13, -3.29]}, "notes_on_the_results": {"doubts": ["On the learned potentials, bonds of the slab parted under 100% of the clusters of four that were let down on it. Such structures are many, so a lower one may well have been missed, for the lone adatom too."]}, "run_times": ["relaxations with a learned potential, and not DFT, 3 runs (121 to 122 atoms): 8 to 16 s each on one shared H100.", "search for a cluster's structures on the learned potential PET-MAD-S v1.6.0, 2 runs (121 to 122 atoms): 835 to 1,568 s each on 8 vCPUs (AMD EPYC).", "search for a cluster's structures on the learned potential PET-OMat-S v1.0.0, 2 runs (121 to 122 atoms): 557 to 766 s each on 8 vCPUs (AMD EPYC, Intel Xeon).", "r²SCAN+rVV10 points of a first look at a cluster, in the DFT code, 10 runs (121 to 122 atoms): 77 to 318 s each on 8 vCPUs (AMD EPYC, Intel Xeon).", "r²SCAN+rVV10 points of a first look at a cluster (first steps chosen on PET-MAD-S v1.6.0, corrected to them), in the DFT code, 3 runs (121 to 122 atoms): 88 to 247 s each on 8 vCPUs (AMD EPYC, Intel Xeon).", "r²SCAN+rVV10 points of a first look at a cluster (first steps chosen on PET-OMat-S v1.0.0, corrected to them), in the DFT code, 3 runs (121 to 122 atoms): 139 to 242 s each on 8 vCPUs (AMD EPYC, Intel Xeon).", "r²SCAN+rVV10 points that relax a cluster (first steps chosen on PET-OMat-S v1.0.0, corrected to them), in the DFT code, 3 runs (121 to 122 atoms): 44 to 235 s each on 8 vCPUs (AMD EPYC, Intel Xeon).", "r²SCAN+rVV10 points that relax a cluster, with the search for lower states (first steps chosen on PET-OMat-S v1.0.0, corrected to them), in the DFT code, 2 runs (121 to 122 atoms): 299 to 535 s each on 16 vCPUs (AMD EPYC, Intel Xeon).", "search for a cluster's structures at the lone adatom's depth, on the learned potential PET-MAD-S v1.6.0, 2 runs (122 atoms): 101 to 137 s each on 16 vCPUs (AMD EPYC, Intel Xeon).", "search for a cluster's structures at the lone adatom's depth, on the learned potential PET-OMat-S v1.0.0, 2 runs (122 atoms): 106 to 117 s each on 16 vCPUs (AMD EPYC).", "r²SCAN+rVV10 points of a first look at a cluster (first steps chosen on PET-MAD-S v1.6.0, corrected to them), in the DFT code, 4 runs (122 atoms): 23 to 49 s each on one H100.", "r²SCAN+rVV10 points of a first look at a cluster (first steps chosen on PET-OMat-S v1.0.0, corrected to them), in the DFT code, 3 runs (122 atoms): 22 to 41 s each on one H100.", "PBEsol points that relax a cluster, with the search for lower states (first steps chosen on PET-OMat-S v1.0.0, corrected to them), in the DFT code, 2 runs (121 to 122 atoms): 68 to 313 s each on 16 vCPUs (AMD EPYC, Intel Xeon).", "rev-vdW-DF2 points that relax a cluster, with the search for lower states (first steps chosen on PET-OMat-S v1.0.0, corrected to them), in the DFT code, 2 runs (121 to 122 atoms): 103 to 252 s each on 16 vCPUs (Intel Xeon).", "HSE06+D3(BJ) single point of a cluster on its slab, with the search for lower states, in the DFT code, 2 runs (121 to 122 atoms): 37 s each on one H200.", "r²SCAN+rVV10 single points of a cluster lifted off its slab, with the search for lower states, in the DFT code (2 atoms): 280 s on 8 vCPUs (AMD EPYC).", "r²SCAN+rVV10 relaxation of a clean slab (120 atoms): 79 s on 16 vCPUs (AMD EPYC).", "test of whether clusters break a slab's bonds, on the learned potential PET-MAD-S v1.6.0 (124 atoms): 262 s on 4 vCPUs (Intel Xeon).", "test of whether clusters break a slab's bonds, on the learned potential PET-OMat-S v1.0.0 (124 atoms): 207 s on 4 vCPUs (Intel Xeon).", "drawing of a cluster's random starts, 5 runs (121 to 123 atoms): 2 to 3 s each on 4 vCPUs (AMD EPYC).", "r²SCAN+rVV10 points that relax a cluster (first steps chosen on PET-MAD-S v1.6.0, corrected to them), in the DFT code (121 atoms): 188 s on 8 vCPUs (AMD EPYC).", "r²SCAN+rVV10 points that relax a cluster, with the search for lower states, in the DFT code (121 atoms): 414 s on 16 vCPUs (Intel Xeon).", "PBEsol relaxation of a clean slab, 2 runs (120 atoms): 12 to 90 s each on 16 vCPUs (AMD EPYC).", "rev-vdW-DF2 relaxation of a clean slab, 2 runs (120 atoms): 23 to 136 s each on 16 vCPUs (AMD EPYC).", "r²SCAN+rVV10 points that relax a cluster, with the search for lower states, in the DFT code (121 atoms): 18 s on one H100.", "PBEsol points that relax a cluster, with the search for lower states, in the DFT code (121 atoms): 16 s on one H100.", "rev-vdW-DF2 points that relax a cluster, with the search for lower states, in the DFT code (121 atoms): 19 s on one H100.", "HSE06+D3(BJ) single point of a cluster on its slab, with the search for lower states, in the DFT code (121 atoms): 43 s on one H100.", "r²SCAN+rVV10 single point of a clean slab, with the search for lower states, in the DFT code (120 atoms): 78 s on 16 vCPUs (AMD EPYC).", "r²SCAN+rVV10 states of a free atom in the DFT code (1 atoms): 43 s on 8 vCPUs (AMD EPYC).", "r²SCAN+rVV10 relaxation of a bulk metal in the DFT code (2 atoms): 17 s on 8 vCPUs (AMD EPYC).", "r²SCAN+rVV10 single point of a clean slab, for its band edges, in the DFT code (120 atoms): 10 s on one H200.", "PBEsol single point of a clean slab, with the search for lower states, in the DFT code (120 atoms): 57 s on 16 vCPUs (AMD EPYC).", "PBEsol states of a free atom in the DFT code (1 atoms): 14 s on 8 vCPUs (AMD EPYC).", "PBEsol relaxation of a bulk metal in the DFT code (2 atoms): 10 s on 8 vCPUs (AMD EPYC).", "rev-vdW-DF2 single point of a clean slab, with the search for lower states, in the DFT code (120 atoms): 67 s on 16 vCPUs (AMD EPYC).", "rev-vdW-DF2 states of a free atom in the DFT code (1 atoms): 30 s on 8 vCPUs (AMD EPYC).", "rev-vdW-DF2 relaxation of a bulk metal in the DFT code (2 atoms): 11 s on 8 vCPUs (AMD EPYC).", "HSE06+D3(BJ) single point of a clean slab, with the search for lower states, in the DFT code (120 atoms): 38 s on one H200.", "HSE06+D3(BJ) states of a free atom in the DFT code (1 atoms): 48 s on 8 vCPUs (AMD EPYC).", "HSE06+D3(BJ) single point of a clean slab, for its band edges, in the DFT code (120 atoms): 13 s on one H200."]}